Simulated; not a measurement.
{"formula": "FrNaCdS2", "space_group": "I-4m2", "property": "effective masses", "method": {"name": "r²SCAN+rVV10 without spin–orbit coupling or phonons, as the bare bands' conductivity masses, averaged over each edge's carriers at 300 K", "program": "The DFT code and BoltzTraP2 26.3.1", "known_error": "In our tests against HSE06 with spin–orbit coupling, r²SCAN's mean masses were 8% off for the electrons of 12 semiconductors and 13% off for the holes of nine, which were mostly too light."}, "notes": ["A carrier's mass is the harmonic mean over directions.", "The distance to the next band is the least at one k-point, among the states within 0.1 eV of the edge.", "Spin–orbit coupling on its heavy atoms can change the masses markedly.", "The remaining notes are on the crystal's structure and ground state.", "Nearly all the compounds of Fr from which the hull is built are copies of like elements' compounds, so a missing competing phase is likelier than usual.", "The gap in r²SCAN+rVV10 is typically 20 to 30% too narrow, by our tests."], "structure": {"cell": {"a": 4.42, "c": 14.302}, "sites": [["Fr", "2a", 0, 0, 0], ["Na", "2c", 0, 0.5, 0.25], ["Cd", "2d", 0, 0.5, 0.75], ["S", "4e", 0, 0, 0.3506]], "relaxed_in": "r²SCAN+rVV10", "starting_structure": "a guess, made by putting other elements into another crystal's structure, with its cell estimated from like compounds, by learned potentials and a fit to DFT's volumes"}, "values": {"electron_mass_mₑ": 0.24, "electron_masses_by_direction_mₑ": {"in the ab plane": 0.23, "along c": 0.26}, "electron_density_of_states_mass_mₑ": 0.24, "effective_density_of_conduction_states_at_300_K_per_cm3": 2.9e+18, "conduction_bottom_at": "Γ", "distance_to_the_next_conduction_band_eV": 1.92, "hole_mass_mₑ": 1.4, "hole_masses_by_direction_mₑ": {"in the ab plane": 2.9, "along c": 0.72}, "hole_density_of_states_mass_mₑ": 1.6, "effective_density_of_valence_states_at_300_K_per_cm3": 5.2e+19, "valence_top_at": "Γ", "distance_to_the_next_valence_band_eV": 0.07}, "ground_state": {"method": "r²SCAN+rVV10", "program": "dft", "energy_above_hull_meV_per_atom": 0, "magnetic_order": "none"}, "run_times": {"this_property": ["r²SCAN+rVV10 single point with band energies, 4 runs (5 atoms, 75 k-points): from 21 s (bands at 48 k-points) to 36 s (bands at 160 k-points) on 4 vCPUs (Intel Xeon), summing to 1.8 min.", "r²SCAN+rVV10 single point with band energies, 2 runs (5 atoms, 75 k-points, bands at 320 k-points): 13 to 16 s each on 16 vCPUs (Intel Xeon).", "BoltzTraP2, band interpolation and Boltzmann transport (5 atoms, 4 bands, 305 irreducible k-points): 14 s on 4 vCPUs (AMD EPYC).", "Together these used 16 vCPU-minutes."]}}